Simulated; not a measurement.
{"material": "Cmcm YGe(010) on Pm-3m BaZrO₃(110)", "family": "metals on semiconductors and insulators", "design": {"substrate": "BaZrO3", "film": "YGe", "fit": 1}, "method": "One abrupt interface between two stoichiometric slabs in vacuum, at 0 K, with the film strained to the substrate. Indices are on the axes of each space group's standard setting. Each crystal was relaxed beforehand in r²SCAN+rVV10 in VASP. The learned potential PET-MAD ranked its faces and endings, and with D3 chose the arrangement, and but for magnetic metals and some other magnets set the film's thinning and inner displacements and each slab's far face, which DFT holds as they are. r²SCAN+rVV10 in our DFT code (PAW, 480 eV, dipole correction) relaxed up to 6 Å on each side of the interface, and the same atoms of each slab alone, for up to three pairs of endings. The values are those of the pair with the highest work of separation less the cost of its two cuts, which is the potential's less what the bare slabs gain in DFT. Band edges are those of the unstrained bulk crystals in HSE06, plus any spin–orbit shift from r²SCAN in VASP, lined up by the atoms' potentials in each slab's middle, and followed to the interface along any field there.", "check_against_measurements": {"summary": "The barriers were compared with published measurements on 249 pairs, whatever face was measured and with a pair's two barriers related by its measured gap, and were 0.45 eV off for electrons and 0.53 for holes (root mean square), with the largest misses on wide gaps. Their differences between two substrates under one metal beat predicting none, though for electrons only narrowly without the gaps of over 5 eV, but those between two metals on one substrate didn't: they were 0.44 eV off against 0.38, though 70% of those measured at 0.2 eV or more had the right sign. The works were compared with those of 62 pairs, mostly from liquid drops on ceramics or glass and then raised by 28% (the median by which the solid metals' calculated surface energies exceed their liquids' measured surface tensions), and were 0.76 J/m² too high on average, most of all on nitrides, SiC and diamond, and their differences were worse than predicting none (1.04 against 0.54 J/m²). The dipole is unchecked. Where two metals' barriers were calculated to differ by 0.65 eV or more, the measured difference was typically a third of that, so a ranking of metals is the calculation's, and may not hold in real contacts. The 25 electron barriers that were calculated at 0.6 eV or less, with 1.5 eV or more for holes, were 0.5 eV too low on average. About a fifth of the library was added after this comparison: most of its magnets, ordered alloys and semimetals, every crystal of over 24 atoms, and those with Pr, Nd or a noble gas. Eleven electron barriers with those metals, seven of them Cr's, were then 0.77 eV off, or 0.43 without Cr on BN, which was 2.2 eV too low. Three more were stopped unfinished.", "properties": {"electron barrier": {"bar": "missed, with an error in a change of substrate of 0.63 eV, against a bar of 0.40 and 1.31 for predicting no change", "least_change_taken_as_resolved": "0.65 eV"}, "hole barrier": {"bar": "missed, with an error in a change of substrate of 0.80 eV, against a bar of 0.40 and 1.71 for predicting no change", "least_change_taken_as_resolved": "0.8 eV"}}, "failed": {"a barrier's change between two metals on one substrate": "an error of 0.44 eV, against a bar of 0.40 and 0.38 for predicting no change", "work of separation": "an error in a change of 1.04 J/m², against a bar of 0.45 and 0.54 for predicting no change"}}, "known_limit": "Against measurements of liquid metals on crystals with a gap, this method's works of separation did worse than predicting no change. They are those of ideal, clean faces, and can be many times the measured ones, above all on diamond, SiC and nitrides.", "warnings": ["Nothing tests how far the two crystals would react in time, or whether this interface could be grown. Other faces, endings or oxygen contents can give very different values."], "caution": "Some of these results are doubtful; see the notes after them.", "substrate": {"formula": "BaZrO3", "space_group": "Pm-3m", "lattice_lengths_A": [4.195, 4.195, 4.195], "face": "(110)", "cells_in_the_ending": 1, "outer_planes_before_relaxing": "O, BaZrO at 1.5 Å, O₂ at 3.0 Å (the cut goes through a plane of O₂, and leaves it partly filled, with O)", "on_the_relaxed_bare_face": "each element's outermost atom lies at a depth of 0.0 Å for O, 1.0 Å for Ba and 1.1 Å for Zr", "hse06_gap_eV": 4.68, "r2scan_rvv10_gap_without_spin_orbit_coupling_eV": 3.74, "spin_orbit_coupling_included": true, "bare_ionisation_energy_eV": 7.01, "bare_electron_affinity_eV": 2.33}, "film": {"formula": "YGe", "space_group": "Cmcm", "lattice_lengths_A": [4.276, 10.685, 3.942], "face": "(010)", "cells_in_the_ending": 1, "outer_planes_before_relaxing": "Y, Ge at 0.6 Å, Ge at 2.4 Å, Y at 3.0 Å", "on_the_relaxed_bare_face": "each element's outermost atom lies at a depth of 0.0 Å for Y and 0.4 Å for Ge", "note": "The lattice lengths are the unstrained crystal's, and the bare levels the strained film's.", "bare_work_function_eV": 2.6}, "fit": "3 cells of YGe(010) on 2 of BaZrO₃(110), with [100] along [001], in 49.8 Å² and 106 atoms; the film is strained by +0.3% and −1.9% in the plane and +0.5% along its normal", "values": {"electron_barrier_eV": 0.62, "hole_barrier_eV": 4.06, "work_of_separation_J_per_m2": 1.43, "shortest_distance_across_A": 2.14, "interface_dipole_eV": -0.35}, "standard_errors": {}, "definitions": {"electron_barrier_eV": "The substrate's conduction edge less the Fermi level.", "hole_barrier_eV": "The Fermi level less the substrate's valence edge.", "work_of_separation_J_per_m2": "The energy to part the interface into two relaxed slabs, with the film still strained.", "shortest_distance_across_A": "The shortest distance between an atom of the substrate and one of the film.", "interface_dipole_eV": "How far joining raises the film's levels against the substrate's, from where a common vacuum level puts them."}, "search": ["the learned potential PET-MAD, with D3's dispersion, relaxed 32 placings of 2 pairs of endings, and has a work of separation of 1.48 J/m² for this one", "BaZrO₃ ends, before relaxing and in one cell of its face, in O, BaZrO at 1.5 Å, O₂ at 3.0 Å (the cut goes through a plane of O₂, and leaves it partly filled, with O)", "YGe ends, before relaxing and in one cell of its face, in Y, Ge at 0.6 Å, Ge at 2.4 Å, Y at 3.0 Å"], "other_endings": ["in the same DFT with YGe ending in Ge, Y at 0.6 Å, Y at 3.0 Å, which ranks 0.18 J/m² behind: electron barrier 0.86 eV, hole barrier 3.82 eV, dipole +1.23 eV and work of separation 1.30 J/m², with a bare work function of 4.43 eV for YGe and Y–O nearest across (its joined cell's furthest atom, of Y, moved 0.74 Å)"], "bonding": "shortest distance across 2.14 Å (Y–O, the film's atom first); contacts within 1.17 times their covalent radii and 0.7 Å of both atoms' shortest: Y–O 4.0 per nm² at 2.14–2.16 Å, Y–Zr 2.0 per nm² at 3.80 Å, Ge–Ba 2.0 per nm² at 3.90 Å, Y–Ba 4.0 per nm² at 4.16 Å", "structure": {"cell_A": [[4.195, 0.0, 0.0], [0.0, 11.864, 0.0], [0.0, 0.0, 50.4]], "symbols": "O Ba Zr O O O Ba Zr O O O Ba Zr O O O Ba Zr O O O Ba Zr O O O Ba Zr O O O Ba Zr O O O Ba Zr O O O Ba Zr O O O Ba Zr O O O Ba Zr O O O Ba Zr O O O Ba Zr O O O Ba Zr O O Y Ge Ge Y Y Ge Ge Y Y Ge Ge Y Y Ge Ge Y Y Ge Ge Y Y Ge Ge Y Y Ge Ge Y Y Ge Ge Y Y Ge Ge Y", "substrate_atoms": 70, "positions_from_the_learned_potential_A": [[2.1, 4.79, 7.27], [0.0, 0.05, 8.26], [2.1, 3.19, 8.33], [0.0, 2.8, 8.21], [2.1, 1.33, 9.66], [2.1, 4.26, 9.98], [0.0, 2.97, 11.31], [2.1, 0.04, 11.27], [0.0, 11.85, 11.26], [2.1, 4.45, 12.76], [2.1, 1.48, 12.76], [0.0, 0.0, 14.25], [2.1, 2.97, 14.25], [0.0, 2.97, 14.25], [2.1, 1.48, 15.73], [2.1, 4.45, 15.73], [0.0, 2.97, 17.21], [2.1, 0.0, 17.21], [0.0, 0.0, 17.21], [2.1, 4.45, 18.7], [2.1, 1.48, 18.7], [0.0, 0.0, 20.18], [2.1, 2.97, 20.18], [0.0, 2.97, 20.18], [2.1, 1.48, 21.66], [2.1, 4.45, 21.66], [0.0, 2.99, 23.01], [2.1, 11.84, 23.11], [0.0, 11.86, 23.15], [2.1, 4.32, 24.49], [2.1, 1.26, 24.79], [4.19, 11.82, 26.04], [2.09, 2.99, 25.91], [4.19, 2.8, 25.96], [2.1, 4.28, 27.45], [2.1, 10.72, 7.27], [0.0, 5.99, 8.26], [2.1, 9.12, 8.33], [0.0, 8.73, 8.21], [2.1, 7.27, 9.66], [2.1, 10.19, 9.98], [0.0, 8.91, 11.31], [2.1, 5.97, 11.27], [0.0, 5.91, 11.26], [2.1, 10.38, 12.76], [2.1, 7.42, 12.76], [0.0, 5.93, 14.25], [2.1, 8.9, 14.25], [0.0, 8.9, 14.25], [2.1, 7.42, 15.73], [2.1, 10.38, 15.73], [0.0, 8.9, 17.21], [2.1, 5.93, 17.21], [0.0, 5.93, 17.21], [2.1, 10.38, 18.7], [2.1, 7.42, 18.7], [0.0, 5.93, 20.18], [2.1, 8.9, 20.18], [0.0, 8.9, 20.18], [2.1, 7.42, 21.66], [2.1, 10.38, 21.66], [0.0, 8.91, 23.12], [2.1, 5.98, 23.14], [0.0, 5.93, 23.17], [2.1, 10.23, 24.48], [2.1, 7.23, 24.83], [4.19, 5.87, 26.29], [2.09, 8.97, 26.09], [0.0, 8.87, 25.96], [2.09, 10.65, 27.27], [2.09, 5.42, 43.13], [4.19, 7.39, 42.67], [4.19, 5.42, 40.82], [2.09, 7.39, 40.23], [4.19, 5.42, 37.85], [2.09, 7.39, 37.27], [2.09, 5.41, 35.46], [4.19, 7.39, 34.87], [2.09, 5.39, 32.52], [4.19, 7.38, 31.96], [4.19, 5.44, 30.22], [2.09, 7.35, 29.57], [2.09, 9.37, 43.13], [4.19, 11.35, 42.67], [4.19, 9.37, 40.82], [2.09, 11.35, 40.23], [4.19, 9.37, 37.85], [2.09, 11.35, 37.27], [2.09, 9.37, 35.46], [4.19, 11.35, 34.87], [2.09, 9.39, 32.52], [4.19, 11.37, 31.83], [4.19, 9.29, 30.24], [2.09, 11.18, 29.35], [2.09, 1.46, 43.13], [4.19, 3.44, 42.67], [4.19, 1.46, 40.82], [2.09, 3.44, 40.23], [4.19, 1.46, 37.85], [2.09, 3.44, 37.27], [2.09, 1.46, 35.46], [4.19, 3.44, 34.87], [2.09, 1.45, 32.4], [4.19, 3.43, 31.93], [4.19, 1.35, 29.79], [2.09, 3.5, 29.45]], "relaxed_positions_A": [[2.1, 4.79, 7.27], [0.0, 0.05, 8.26], [2.1, 3.19, 8.33], [0.0, 2.8, 8.21], [2.1, 1.33, 9.66], [2.1, 4.26, 9.98], [0.0, 2.97, 11.31], [2.1, 0.04, 11.27], [0.0, 11.85, 11.26], [2.1, 4.45, 12.76], [2.1, 1.48, 12.76], [0.0, 0.0, 14.25], [2.1, 2.97, 14.25], [0.0, 2.97, 14.25], [2.1, 1.48, 15.73], [2.1, 4.45, 15.73], [0.0, 2.97, 17.21], [2.1, 0.0, 17.21], [0.0, 0.0, 17.21], [2.1, 4.45, 18.7], [2.1, 1.48, 18.7], [0.0, 0.0, 20.18], [2.1, 2.97, 20.18], [0.0, 2.97, 20.18], [2.1, 1.48, 21.66], [2.1, 4.45, 21.66], [-0.0, 2.99, 23.04], [2.1, 11.84, 23.13], [-0.0, 11.87, 23.12], [2.1, 4.32, 24.48], [2.1, 1.25, 24.79], [4.19, 11.82, 26.04], [2.1, 3.01, 25.91], [4.19, 2.8, 25.91], [2.1, 4.26, 27.47], [2.1, 10.72, 7.27], [0.0, 5.99, 8.26], [2.1, 9.12, 8.33], [0.0, 8.73, 8.21], [2.1, 7.27, 9.66], [2.1, 10.19, 9.98], [0.0, 8.91, 11.31], [2.1, 5.97, 11.27], [0.0, 5.91, 11.26], [2.1, 10.38, 12.76], [2.1, 7.42, 12.76], [0.0, 5.93, 14.25], [2.1, 8.9, 14.25], [0.0, 8.9, 14.25], [2.1, 7.42, 15.73], [2.1, 10.38, 15.73], [0.0, 8.9, 17.21], [2.1, 5.93, 17.21], [0.0, 5.93, 17.21], [2.1, 10.38, 18.7], [2.1, 7.42, 18.7], [0.0, 5.93, 20.18], [2.1, 8.9, 20.18], [0.0, 8.9, 20.18], [2.1, 7.42, 21.66], [2.1, 10.38, 21.66], [-0.0, 8.89, 23.19], [2.1, 5.99, 23.17], [-0.0, 5.93, 23.14], [2.1, 10.22, 24.49], [2.1, 7.28, 24.79], [4.19, 5.9, 26.34], [2.09, 8.99, 26.16], [0.0, 8.89, 26.01], [2.09, 10.69, 27.31], [2.09, 5.41, 43.16], [4.19, 7.39, 42.71], [4.19, 5.41, 40.85], [2.1, 7.39, 40.26], [4.19, 5.41, 37.88], [2.09, 7.39, 37.3], [2.09, 5.41, 35.49], [4.19, 7.39, 34.9], [2.09, 5.41, 32.53], [4.19, 7.39, 31.98], [4.19, 5.46, 30.21], [2.09, 7.38, 29.61], [2.09, 9.37, 43.16], [4.19, 11.34, 42.71], [4.19, 9.36, 40.85], [2.1, 11.34, 40.26], [4.19, 9.36, 37.88], [2.09, 11.34, 37.3], [2.09, 9.36, 35.49], [4.19, 11.34, 34.9], [2.09, 9.38, 32.54], [4.19, 11.34, 31.89], [4.19, 9.32, 30.21], [2.09, 11.21, 29.4], [2.09, 1.46, 43.16], [4.19, 3.43, 42.71], [4.19, 1.45, 40.85], [2.1, 3.43, 40.26], [4.19, 1.45, 37.88], [2.09, 3.43, 37.3], [2.09, 1.45, 35.49], [4.19, 3.43, 34.9], [2.09, 1.44, 32.45], [4.19, 3.43, 31.95], [4.19, 1.41, 29.95], [2.09, 3.54, 29.48]], "largest_force_eV_per_A": 0.026}, "notes_on_the_results": {"warnings": ["BaZrO₃'s bare levels, and so the dipole, are those of its partly filled plane, and may be far from a real surface's. So may the line-up, where the crystals hardly bond."]}, "run_times": ["structure search with the learned potential PET-MAD and D3 (106 atoms): 205 s on 16 vCPUs (AMD EPYC).", "r²SCAN+rVV10 potentials and edges of a bulk crystal in our DFT code (5 atoms): 5 s on 16 vCPUs (AMD EPYC).", "HSE06 band edges of a bulk crystal in our DFT code (5 atoms): 5 s on 16 vCPUs (AMD EPYC).", "r²SCAN+rVV10 relaxation of a slab in our DFT code, 4 runs (36 to 106 atoms): 25 to 354 s each on 16 vCPUs (Intel Xeon).", "r²SCAN+rVV10 single point of a slab in our DFT code, 4 runs (36 to 106 atoms): 80 to 433 s each on 16 vCPUs (AMD EPYC, Intel Xeon).", "r²SCAN+rVV10 relaxation of a slab in our DFT code (36 atoms): 131 s on 16 vCPUs (Intel Xeon).", "r²SCAN+rVV10 single point of a slab in our DFT code (36 atoms): 145 s on 16 vCPUs (Intel Xeon)."]}